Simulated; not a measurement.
{"series": "Pairs of P on a site of Si with a defect between the sites in SiGe ordered as zinc blende, at the charge 0", "what_changes": "the partner", "about": "These values are gathered from the members' own records, and the series may have further members that aren't given here. A pair of members is compared in the methods that have both. The methods disagree on it if two put it in opposite orders, each by more than any stated margin, and it's otherwise too close to tell if one is within that margin. Signs are counted likewise. A percentage is null where the mean size is within the margin. Agreement between methods doesn't show that they're right.", "quantities": [{"quantity": "the relaxation volume, in Å³", "methods_and_checks": ["Plane-wave PAW DFT, from supercells' stresses, with each method on its own lattice. Against measurements, and as a share of their mean size, HSE06 missed the volumes of 12 dopants in Si, Ge, GaAs and diamond by 20% on average, the pressure shifts of 16 levels in Si, Ge, GaAs and InP by 19%, and the traceless dipoles of 6 defects in Si and diamond by 26%, with every clear sign right. Most of those levels' shifts are largely the band's own. No other host was checked, and so no oxide or nitride."], "members": [{"member": "an interstitial F", "HSE06": 4.4, "DD-r²SCAN": 4.8, "r²SCAN": 5.0}, {"member": "an interstitial H", "HSE06": 1.4, "DD-r²SCAN": 1.8, "r²SCAN": 1.9}], "agreement": {"margin": 0.7, "all methods": {"on_each_member's_sign": {"agree": 2, "disagree": 0}, "on_each_pair's_order": {"agree": 1, "disagree": 0}}, "DD-r²SCAN against HSE06": {"on_each_member's_sign": {"agree": 2, "disagree": 0}, "on_each_pair's_order": {"agree": 1, "disagree": 0}, "mean_difference": 0.4, "mean_absolute_difference_as_percent_of_the_mean_size": 13.8, "mean_absolute_difference_in_changes_between_members_as_percent_of_their_mean_size": 0.0}, "r²SCAN against HSE06": {"on_each_member's_sign": {"agree": 2, "disagree": 0}, "on_each_pair's_order": {"agree": 1, "disagree": 0}, "mean_difference": 0.55, "mean_absolute_difference_as_percent_of_the_mean_size": 19.0, "mean_absolute_difference_in_changes_between_members_as_percent_of_their_mean_size": 3.3}}}]}